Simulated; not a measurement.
{"property": "nucleation of a metal on a surface: a small cluster, flat against heaped", "metal": "Mo", "atoms": 3, "substrate": "α-cristobalite SiO₂(101) with 4.9 Cl per nm²", "series": ["Mo clusters on α-cristobalite SiO₂(101) with 4.9 Cl per nm², by the number of atoms", "Clusters of 3 atoms on α-cristobalite SiO₂(101) with 4.9 Cl per nm², by the metal", "Clusters of 3 Mo atoms, by the substrate"], "slab": "The slab was cut from the bulk crystal, with two sheets of tetrahedra. Its lowest layers are held at the bulk's places, and their cut bonds are capped with H. Its top was annealed with the learned potential PET-MAD-S 1.6, and r²SCAN+rVV10 then chose among several forms. Its cell has 104 atoms.", "method": "Plane-wave PAW DFT, with a dipole correction, a 2×2 k-mesh and 0.03 eV of Gaussian smearing, from which the energies are extrapolated to none. r²SCAN+rVV10 (cutoff 570 eV) chose the structures. PBEsol (510 eV) and rev-vdW-DF2 (510 eV) relaxed those again wherever they give a value, with no wider search. All are on r²SCAN+rVV10's lattice. In the DFT code each final energy had a search for lower electronic states with collinear spins, which doesn't try every magnetic order. There is no spin–orbit, zero-point or thermal term, and no vibrations were calculated. The free atom is in each method's lowest state, which needn't be the real atom's.", "search": "The learned potentials PET-MAD-S v1.6.0 and PET-OMat-S v1.0.0 (with D3) and a third one relaxed 370 random, grown and altered starts, and any that split or came within 4.3 Å of its periodic image was dropped. r²SCAN+rVV10 at 450 eV on a 1×1 k-mesh shifted off Γ began to relax 19 of their low structures, and went on with 9, of which 5 had the full settings. A potential also chose some of the relaxations' steps, but every structure here ends on DFT's own forces (at most 0.06 eV/Å, or 0.08 in the other relaxed methods).", "definitions": "A cluster is heaped if an atom sits on top of others, or stands over 1.2 Å above one and clearly further from the slab, so an upright one counts. Any other is called flat, and can be tilted, puckered or even three-dimensional. Either may be a saddle. One under which a bond of the slab has parted counts apart, as reacted. Reactions, alloying and defects weren't searched for. But for their difference, the energies are of the lower of flat and heaped, and a positive binding is a gain.", "known_errors": "This method missed our own marks against measurements. In r²SCAN+rVV10, dimers' binding on metals had a median error of 47% (0.09 eV; always guessing the measured median gives 34%), too strong in 6 of 14, with the right sign in 10 of 11 changes over 0.1 eV. Lone atoms' binding, nearly all on metals, had a median error of 26% (0.53 eV; always guessing the measured median gives 15%), too strong in 21 of 26, with the right sign in 48 of 62 changes over 0.1 eV. Whether the flat cluster of six is the lower gave the observed wetting in 50 of 59 pairs, and wrongly said 'wets' in 9 and 'does not wet' in 0, while guessing that metals alone are wetted gets 50. No nitride, silica or passivated face was among these. A search of twice the effort from another seed, on 25 random pairs of this sort, ended over 0.1 eV lower for 8 of 129 structures and as much higher for 1 (by at most 1.2 eV, or 11% of that one's binding against free atoms). It found 6 forms that the first hadn't, and missed 3. With a denser mesh (and a metal one layer thicker) or a wider sheet, the binding per atom of 12 clusters of four against free atoms moved by at most 0.09 eV (2%). Heaped less flat moved by at most 0.11 eV (10% of its mean size), but for one case whose new search missed the lowest heap, by 2.0 eV.", "doubts": ["Some of these results are doubtful; see the notes after them."], "note": "Its flat form's atoms differ in height by 1.2 Å, so that form isn't a level layer.", "energies_eV": {"heaped less flat, for the whole cluster (positive if flat is lower)": {"r²SCAN+rVV10": -0.05, "rev-vdW-DF2": -0.12}, "binding per atom, against lone adatoms": {"r²SCAN+rVV10": 1.42, "PBEsol": 2.63, "rev-vdW-DF2": 2.34}, "binding of the last atom, against a lone adatom": {"r²SCAN+rVV10": 1.73, "PBEsol": 3.25, "rev-vdW-DF2": 2.71}, "energy per atom over the bulk metal": {"r²SCAN+rVV10": 4.33, "PBEsol": 4.39, "rev-vdW-DF2": 4.18}, "binding per atom, against free atoms": {"r²SCAN+rVV10": 1.66, "PBEsol": 2.73, "rev-vdW-DF2": 2.58}}, "agreement_on_the_sign": {"heaped less flat, for the whole cluster (positive if flat is lower)": "too close to tell, as a value is within 0.05 eV of zero", "binding per atom, against lone adatoms": "all 3 methods agree"}, "changes_of_form": ["In PBEsol the flat cluster didn't converge."], "reacted_over_the_lowest_intact_in_r²SCAN+rVV10_eV": -4.13, "structures_in_r²SCAN+rVV10": {"surface_cell_ang": [[12.86, 0.0], [-2.05, 12.69]], "flat": {"shape": "planar", "raised_atoms": 0, "distances_between_neighbours_ang": [2.16, 2.17, 2.42], "each_atom's_nearest_in_the_slab_ang": ["Cl 2.79", "Cl 2.93", "O 2.71"], "heights_over_the_clean_slab's_highest_atom_but_H_ang": [1.42, 0.95, 0.23], "largest_move_of_a_slab_atom_but_H_ang": 0.31, "bader_charge_e": 0.22, "atoms'_Hirshfeld_moments_muB": [-0.8, 1.3, 1.3], "moment_of_the_cell_muB": 2.0, "highest_filled_and_lowest_empty_level_on_the_mesh_from_the_vacuum_eV": [-3.42, -2.35], "binding_within_the_cluster_lifted_off_and_frozen_eV": 4.1, "binding_of_that_frozen_cluster_to_the_slab_eV": 0.81, "distance_to_its_periodic_image_ang": 10.6, "atoms_from_its_middle_ang": ["Mo -0.34 -1.00 0.55", "Mo 1.31 0.31 0.08", "Mo -0.97 0.70 -0.64"], "nearest_slab_atoms_ang": ["O -2.59 1.39 -2.70", "Cl -0.50 -3.40 -0.86", "Cl 1.25 2.82 -1.43"]}, "heaped": {"shape": "planar", "raised_atoms": 1, "distances_between_neighbours_ang": [2.11, 2.23, 2.4], "each_atom's_nearest_in_the_slab_ang": ["Cl 2.81, Cl 2.89", "Cl 2.78", "Cl 4.20"], "heights_over_the_clean_slab's_highest_atom_but_H_ang": [0.93, 1.06, 2.92], "largest_move_of_a_slab_atom_but_H_ang": 0.15, "bader_charge_e": 0.13, "atoms'_Hirshfeld_moments_muB": [-0.5, 1.6, 0.8], "moment_of_the_cell_muB": 2.0, "highest_filled_and_lowest_empty_level_on_the_mesh_from_the_vacuum_eV": [-3.35, -2.4], "binding_within_the_cluster_lifted_off_and_frozen_eV": 4.11, "binding_of_that_frozen_cluster_to_the_slab_eV": 0.86, "distance_to_its_periodic_image_ang": 11.3, "atoms_from_its_middle_ang": ["Mo -0.71 -0.68 -0.71", "Mo 0.93 0.84 -0.58", "Mo -0.22 -0.16 1.28"], "nearest_slab_atoms_ang": ["Cl 2.09 2.83 -2.13", "Cl 0.25 -3.15 -1.62", "Cl -3.36 0.02 -1.60"]}, "reacted": {"shape": "planar", "distances_between_neighbours_ang": [2.18, 2.3, 2.43], "each_atom's_nearest_in_the_slab_ang": ["O 2.22, Si 2.42, Cl 2.50", "Cl 2.32, Si 2.44", "O 2.43, Cl 2.51, Si 2.79"], "heights_over_the_clean_slab's_highest_atom_but_H_ang": [-0.25, 0.01, -0.27], "slab_bonds_parted": {"Cl–Si": 2}, "largest_move_of_a_slab_atom_but_H_ang": 2.73, "bader_charge_e": 2.0, "atoms'_Hirshfeld_moments_muB": [0.0, 0.0, 0.0], "moment_of_the_cell_muB": 0.0, "highest_filled_and_lowest_empty_level_on_the_mesh_from_the_vacuum_eV": [-5.22, -3.63], "distance_to_its_periodic_image_ang": 10.7, "atoms_from_its_middle_ang": ["Mo 0.78 1.16 -0.08", "Mo -1.32 -0.03 0.18", "Mo 0.54 -1.13 -0.10"], "nearest_slab_atoms_ang": ["O 1.31 1.78 -2.15", "Cl -2.82 -0.09 1.96", "Si 2.63 0.76 -1.59", "O -0.22 -2.08 -2.20", "Si -1.30 -0.73 -2.16", "Cl 1.28 -0.06 2.04", "Cl -1.11 3.19 0.13", "Cl 2.47 -3.40 -0.25", "Si 0.10 1.65 -3.26"]}}, "lone_adatom": {"binding_against_the_free_atom_eV": {"r²SCAN+rVV10": 0.24, "PBEsol": 0.11, "rev-vdW-DF2": 0.24}, "in_r²SCAN+rVV10": {"each_atom's_nearest_in_the_slab_ang": ["Cl 3.55"], "heights_over_the_clean_slab's_highest_atom_but_H_ang": [1.04], "largest_move_of_a_slab_atom_but_H_ang": 0.08, "bader_charge_e": 0.09, "atoms'_Hirshfeld_moments_muB": [5.7], "moment_of_the_cell_muB": 6.0, "highest_filled_and_lowest_empty_level_on_the_mesh_from_the_vacuum_eV": [-4.47, -1.97]}}, "free_atom's_unpaired_electrons": {"r²SCAN+rVV10": 6.0, "PBEsol": 6.0, "rev-vdW-DF2": 6.0, "HSE06+D3(BJ)": 6.0}, "bulk_metal_cohesive_energy_eV": {"r²SCAN+rVV10": 5.99, "PBEsol": 7.12, "rev-vdW-DF2": 6.76}, "clean_slab_in_r²SCAN+rVV10": {"band_edges_from_the_vacuum_on_a_2x2_mesh_through_Gamma_eV": [-8.56, -1.8]}, "other_runs": "Those of the lone adatom, the clean slab and the other references are in this pair's record of two atoms, and each smaller cluster's in its own.", "notes_on_the_results": {"doubts": ["With 1, 2 and 3 Mo a reacted structure lies lower in r²SCAN+rVV10, so the intact ones that the energies use are only metastable."]}, "run_times": ["relaxations with a learned potential, and not DFT, 4 runs (107 atoms): 1 to 15 s each on one shared H100.", "search for a cluster's structures on the learned potential PET-MAD-S v1.6.0 (107 atoms): 549 s on 8 vCPUs (Intel Xeon).", "search for a cluster's structures on the learned potential PET-OMat-S v1.0.0 (107 atoms): 604 s on 8 vCPUs (Intel Xeon).", "r²SCAN+rVV10 points of a first look at a cluster, in the DFT code, 12 runs (107 atoms): 330 to 657 s each on 8 vCPUs (AMD EPYC 9755, Intel Xeon).", "r²SCAN+rVV10 points of a first look at a cluster (first steps chosen on PET-OMat-S v1.0.0, corrected to them), in the DFT code, 2 runs (107 atoms): 318 to 486 s each on 8 vCPUs (AMD EPYC 9755).", "r²SCAN+rVV10 points of a first look at a cluster (first steps chosen on PET-MAD-S v1.6.0, corrected to them), in the DFT code, 5 runs (107 atoms): 496 to 1,073 s each on 8 vCPUs (AMD EPYC 9755, Intel Xeon).", "r²SCAN+rVV10 points that relax a cluster, in the DFT code, 7 runs (107 atoms): 175 to 3,660 s each on 8 vCPUs (AMD EPYC, AMD EPYC 9755, Intel Xeon).", "r²SCAN+rVV10 points that relax a cluster (first steps chosen on PET-MAD-S v1.6.0, corrected to them), in the DFT code, 2 runs (107 atoms): 106 to 412 s each on 8 vCPUs (AMD EPYC, Intel Xeon).", "r²SCAN+rVV10 points that relax a cluster, with the search for lower states, in the DFT code, 4 runs (107 atoms): 1,016 to 1,368 s each on 16 vCPUs (Intel Xeon, Intel Xeon 6975P-C).", "r²SCAN+rVV10 points that relax a cluster, with the search for lower states (first steps chosen on PET-MAD-S v1.6.0, corrected to them), in the DFT code (107 atoms): 1,791 s on 16 vCPUs (Intel Xeon).", "PBEsol points that relax a cluster, with the search for lower states, in the DFT code, 4 runs (107 atoms): 552 to 1,455 s each on 16 vCPUs (AMD EPYC, AMD EPYC 9755, Intel Xeon, Intel Xeon 6975P-C).", "rev-vdW-DF2 points that relax a cluster, with the search for lower states, in the DFT code, 2 runs (107 atoms): 442 to 591 s each on 16 vCPUs (AMD EPYC, Intel Xeon).", "r²SCAN+rVV10 single points of a cluster lifted off its slab, with the search for lower states, in the DFT code, 2 runs (3 atoms): 303 to 353 s each on 8 vCPUs (AMD EPYC, Intel Xeon)."]}